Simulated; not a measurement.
{"series": "Thermal ALD on NiAl(100) from NiCl2", "what_changes": "the co-reactant", "about": "These values are gathered from the members' own records, and the series may have further members that aren't given here. A pair of members is compared in the methods that have both. The methods disagree on it if two put it in opposite orders, each by more than any stated margin, and it's otherwise too close to tell if one is within that margin. Signs are counted likewise. A percentage is null where the mean size is within the margin. Agreement between methods doesn't show that they're right.", "quantities": [{"quantity": "the lowest temperature at which the film grows, limited or not, in K", "methods_and_checks": ["Our own mean-field simulations of thermal ALD on one face of the film, every 25 °C from 50 to 650 °C, with rate constants from plane-wave DFT: rev-vdW-DF2's structures and vibrations, and each functional's single points. Doses are 10 Pa of the precursor for 2 s and 100 Pa of each co-reactant for 10 s. optB88-vdW is close kin to rev-vdW-DF2, and RPBE has no dispersion, which can give a molecule a false barrier to landing. The model has only the film's own surface and buries free carbon only where a quantity says so, so it can miss the decomposition that ends a real window. It assumes that by-products never return, so that an uphill cycle can run, that a dose of Si or B limits itself, and that just one layer of a compound film can react in a cycle, and mixes freely. It also assumes that H and a co-reactant's own species don't crowd the precursor's, though in DFT's layers they do. Many windows rest on that, so a note gives rev-vdW-DF2's value with shared crowding where it differs. Each cycle has its own list of steps, whose choice can change a carbon-bearing precursor's growth hundreds of times, and decide whether there is any. A full layer can jam, since a step's products need their whole size in it, which can give a false lack of growth. Growth can be very sensitive to those sizes: making one residue 7% smaller cut one cycle's a hundredfold, and giving fragments that differ only in H their own sizes, in place of one, moved some onsets by over 200 K, in several functionals alike. Growth counts as the film's where it's near its composition, the precursor doesn't go on depositing with its residues, and no one foreign solid stays favoured, with over one atom a nm² of its foreign elements on the face, through all the doses (in unlimited growth, the precursor's) of the last cycle, or of most of the last ones where they swing. One usually is after some dose, so a real film may be impure. Growth doesn't count as self-limited where a longer dose of the precursor, or of a co-reactant with Al or Zn, was found to raise the deposit steeply, to several layers. All four functionals put every checked deposition from a halide, a carbonyl or RuO4 too far uphill, by about half of its enthalpy's mean size, so a lack of growth, or etching, may be false even where they agree. This model missed our pass mark against published processes (70% of each outcome right, and temperatures within 50 K, better than guessing their median and 75% in order). So did an earlier version, whose cases guided its changes. It ran at its own doses, on flat faces, and is fitted to no case, but wasn't built blind to any. Growth counted, self-limited or not, at any temperature that the paper tried, unless one foreign solid stayed favoured. The figures are rev-vdW-DF2's. Its new cases are too few for a pass. Of 6 processes that grew the metal, it grew it in 3, but all of those are just old cases with one more dose. In 6 that grew an oxide or a nitride, it grew no metal, but nothing else either. For 7 precursors, its temperatures of decomposition were a mean 219 K from the published ones (42% of the absolute temperature; +162 K with its sign), or 120 K (23%; +40 K) if their carbon can become graphite, against 85 K for guessing their median. Many of the published ones are only upper bounds, and one is disputed. On the old cases, which are no test of the changes, it grew the metal in 19 of the 24 that did (RPBE in 4, and rev-vdW-DF2 in 2 if every adsorbate crowds every other), and wrongly in 3 of the 11 that didn't. It was off by 78 K (16%; +58 K) in 18 lowest reported temperatures of growth, against 47 K for guessing, and by 267 K (50%; +255 K) in 8 of decomposition, or 126 K (24%; +37 K) with graphite, against 86 K. Temperatures outside 50 to 650 °C count as those ends, and without graphite 9 of the 15 precursors didn't decompose below 650 °C. Most of the processes that grew the metal burn the ligands of Ru, Rh or Ir, and none confirms the model's growth from a chloride, or of a silicide or an aluminide. The model also missed our pass mark on published processes for Co, Cu, Ni, Pt, W and four nitrides, with no silicide or aluminide among them. They were listed beforehand, but the model was then changed after runs on closely related cycles, and a few weren't calculated. In rev-vdW-DF2 it grew the metal in 13 of 15 that did (7 if every adsorbate crowds every other, and 4 in RPBE), though two of those were only a Cu precursor's own decomposition. The count stayed at 13 until more of nitrogen's steps were added, which made it 14, but that came after these results had been seen, so the gain is no test. It grew the metal in just 2 of 12 more that had been set aside as poorer tests. It grew a conducting nitride in 2 of 10 that did, and only from 450 °C. Of 28 that gave an oxide, another nitride or nothing, it wrongly grew the conductor in 11 (4 with that crowding), and nothing in 14. With O₂ or O₃ as the only co-reactant, all 12 processes of Co, Cu, Ni and W really gave oxides, but it gave the metal in 7. It was off by a mean 122 K (23% of the absolute temperature; +89 K with its sign) in 11 lowest reported temperatures of growth, most of all on the nitrides, against 79 K for guessing their median. In 11 temperatures of decomposition, many only bounds and none on Cu or Ni, it was off by 264 K (51%; +264 K), or 135 K (26%; +84 K) with graphite, against 66 K. Those figures count as 650 °C the 2 that didn't grow below that, and the 7 that didn't decompose (1 with graphite)."], "members": [{"member": "Al(C2H5)3", "note": "None up to 923 K in rev-vdW-DF2. The cycles already deposit from 373 K in rev-vdW-DF2 (solid C), and only the favouring of that solid keeps this from counting. How much of it would form wasn't calculated. Its outcome depends on steps whose tops weren't found. For this halide the functionals may err downhill. rev-vdW-DF2's enthalpy of NiCl2(g) → Ni(s) + Cl2(g) at 25 °C is 0.29 eV, 63% under CCSD(T)'s 0.78 (which uses the metal's measured sublimation), and optB88-vdW's is near it. So their growth, above all by the precursor alone, may be false or begin too cold. Any metal from the precursor by itself grows at this compound face's rates, though it would soon cover the face, so such growth may be false. In rev-vdW-DF2 NiCl2's dose is over 10,000 times its vapour pressure at 50 to 275 °C, so it would probably just condense there. The model doesn't let it, so any growth there may be false. At 100 °C in optB88-vdW; 150 °C in RPBE the cycles don't settle, but swing, and their mean is given. Such swings need the model's uniform layer, and may not be real. In rev-vdW-DF2 at 125 to 400 °C a dose converts or removes nearly all of the main solid in the one layer within reach, so with a deeper reach it might go on.", "r²SCAN+rVV10": 373.0, "optB88-vdW": 373.0, "RPBE": 398.0}, {"member": "Al(CH3)2Cl and then H2", "note": "None up to 923 K in RPBE. With shared crowding, 598 K. The cycles already deposit from 523 K in r²SCAN+rVV10 (solid C) and 473 K in RPBE (solid C), and only the favouring of that solid keeps this from counting. How much of it would form wasn't calculated. At 300 °C rev-vdW-DF2 favours solid NiCl2 after NiCl2, by 0.06 eV an atom; and C after Al(CH3)2Cl, by 1.59 eV an atom; and C after H2, by 0.80 eV an atom. The model keeps such atoms on top, for another dose to remove, so a real film may be less pure, or that solid. For this halide the functionals may err downhill. rev-vdW-DF2's enthalpy of NiCl2(g) → Ni(s) + Cl2(g) at 25 °C is 0.29 eV, 63% under CCSD(T)'s 0.78 (which uses the metal's measured sublimation), and optB88-vdW's is near it. So their growth, above all by the precursor alone, may be false or begin too cold. Any metal from the precursor by itself grows at this compound face's rates, though it would soon cover the face, so such growth may be false. In rev-vdW-DF2 NiCl2's dose is over 10,000 times its vapour pressure at 50 to 275 °C, so it would probably just condense there. The model doesn't let it, so any growth there may be false. In rev-vdW-DF2 at 275 to 400 °C a dose converts or removes nearly all of the main solid in the one layer within reach, so with a deeper reach it might go on. Near or below the simulated amounts of C*, DFT's layers rebuild the face or react, so their saturation is unsure, and a real face may go on reacting.", "rev-vdW-DF2": 573.0, "r²SCAN+rVV10": 548.0, "optB88-vdW": 573.0}, {"member": "Al(CH3)3", "note": "None up to 923 K in rev-vdW-DF2, r²SCAN+rVV10, optB88-vdW and RPBE. With shared crowding, 623 K. The cycles already deposit from 573 K in rev-vdW-DF2 (solid C), 448 K in r²SCAN+rVV10 (solid C), 573 K in optB88-vdW (solid C) and 523 K in RPBE (solid C), and only the favouring of that solid keeps this from counting. How much of it would form wasn't calculated. For this halide the functionals may err downhill. rev-vdW-DF2's enthalpy of NiCl2(g) → Ni(s) + Cl2(g) at 25 °C is 0.29 eV, 63% under CCSD(T)'s 0.78 (which uses the metal's measured sublimation), and optB88-vdW's is near it. So their growth, above all by the precursor alone, may be false or begin too cold. Any metal from the precursor by itself grows at this compound face's rates, though it would soon cover the face, so such growth may be false. In rev-vdW-DF2 NiCl2's dose is over 10,000 times its vapour pressure at 50 to 275 °C, so it would probably just condense there. The model doesn't let it, so any growth there may be false. In rev-vdW-DF2 at 275 to 400 °C a dose converts or removes nearly all of the main solid in the one layer within reach, so with a deeper reach it might go on. Near or below the simulated amounts of C*, DFT's layers rebuild the face or react, so their saturation is unsure, and a real face may go on reacting."}, {"member": "Al(CH3)3 and then H2", "note": "None up to 923 K in RPBE. With shared crowding, 648 K. The cycles already deposit from 448 K in r²SCAN+rVV10 (solid C) and 523 K in RPBE (solid C), and only the favouring of that solid keeps this from counting. How much of it would form wasn't calculated. At 300 °C rev-vdW-DF2 favours solid NiCl2 after NiCl2, by 0.06 eV an atom; and C after Al(CH3)3, by 1.59 eV an atom; and C after H2, by 0.76 eV an atom. The model keeps such atoms on top, for another dose to remove, so a real film may be less pure, or that solid. For this halide the functionals may err downhill. rev-vdW-DF2's enthalpy of NiCl2(g) → Ni(s) + Cl2(g) at 25 °C is 0.29 eV, 63% under CCSD(T)'s 0.78 (which uses the metal's measured sublimation), and optB88-vdW's is near it. So their growth, above all by the precursor alone, may be false or begin too cold. Any metal from the precursor by itself grows at this compound face's rates, though it would soon cover the face, so such growth may be false. In rev-vdW-DF2 NiCl2's dose is over 10,000 times its vapour pressure at 50 to 275 °C, so it would probably just condense there. The model doesn't let it, so any growth there may be false. In rev-vdW-DF2 at 275 to 400 °C a dose converts or removes nearly all of the main solid in the one layer within reach, so with a deeper reach it might go on. Near or below the simulated amounts of C*, DFT's layers rebuild the face or react, so their saturation is unsure, and a real face may go on reacting.", "rev-vdW-DF2": 573.0, "r²SCAN+rVV10": 548.0, "optB88-vdW": 573.0}, {"member": "Al(CH3CH(CH2)CH3)3", "note": "None up to 923 K in rev-vdW-DF2, r²SCAN+rVV10, optB88-vdW and RPBE. In optB88-vdW it may lie at a temperature above 673 K whose equations couldn't be integrated. For this halide the functionals may err downhill. rev-vdW-DF2's enthalpy of NiCl2(g) → Ni(s) + Cl2(g) at 25 °C is 0.29 eV, 63% under CCSD(T)'s 0.78 (which uses the metal's measured sublimation), and optB88-vdW's is near it. So their growth, above all by the precursor alone, may be false or begin too cold. Any metal from the precursor by itself grows at this compound face's rates, though it would soon cover the face, so such growth may be false. In rev-vdW-DF2 NiCl2's dose is over 10,000 times its vapour pressure at 50 to 275 °C, so it would probably just condense there. The model doesn't let it, so any growth there may be false. In rev-vdW-DF2 at 175 to 400 °C a dose converts or removes nearly all of the main solid in the one layer within reach, so with a deeper reach it might go on."}, {"member": "Al(N(CH3)2)3 and then H2", "note": "None up to 923 K in rev-vdW-DF2, r²SCAN+rVV10 and optB88-vdW. The cycles already deposit from 448 K in rev-vdW-DF2 (solid C), 498 K in r²SCAN+rVV10 (solid C) and 473 K in optB88-vdW (solid C), and only the favouring of that solid keeps this from counting. How much of it would form wasn't calculated. For this halide the functionals may err downhill. rev-vdW-DF2's enthalpy of NiCl2(g) → Ni(s) + Cl2(g) at 25 °C is 0.29 eV, 63% under CCSD(T)'s 0.78 (which uses the metal's measured sublimation), and optB88-vdW's is near it. So their growth, above all by the precursor alone, may be false or begin too cold. Any metal from the precursor by itself grows at this compound face's rates, though it would soon cover the face, so such growth may be false. In rev-vdW-DF2 NiCl2's dose is over 10,000 times its vapour pressure at 50 to 275 °C, so it would probably just condense there. The model doesn't let it, so any growth there may be false. In rev-vdW-DF2 at 200 to 250 and 300 to 400 °C a dose converts or removes nearly all of the main solid in the one layer within reach, so with a deeper reach it might go on. Near or below the simulated amounts of C* and N*, DFT's layers rebuild the face or react, so their saturation is unsure, and a real face may go on reacting.", "RPBE": 373.0}, {"member": "AlCl3 and then H2", "note": "None up to 923 K in rev-vdW-DF2, r²SCAN+rVV10, optB88-vdW and RPBE. For this halide the functionals may err downhill. rev-vdW-DF2's enthalpy of NiCl2(g) → Ni(s) + Cl2(g) at 25 °C is 0.29 eV, 63% under CCSD(T)'s 0.78 (which uses the metal's measured sublimation), and optB88-vdW's is near it. So their growth, above all by the precursor alone, may be false or begin too cold. Any metal from the precursor by itself grows at this compound face's rates, though it would soon cover the face, so such growth may be false. In rev-vdW-DF2 NiCl2's dose is over 10,000 times its vapour pressure at 50 to 275 °C, so it would probably just condense there. The model doesn't let it, so any growth there may be false. At 75 °C in rev-vdW-DF2; 75 °C in optB88-vdW the cycles don't settle, but swing, and their mean is given. Such swings need the model's uniform layer, and may not be real."}, {"member": "AlH(CH3)2", "note": "None up to 923 K in rev-vdW-DF2 and optB88-vdW. For this halide the functionals may err downhill. rev-vdW-DF2's enthalpy of NiCl2(g) → Ni(s) + Cl2(g) at 25 °C is 0.29 eV, 63% under CCSD(T)'s 0.78 (which uses the metal's measured sublimation), and optB88-vdW's is near it. So their growth, above all by the precursor alone, may be false or begin too cold. Any metal from the precursor by itself grows at this compound face's rates, though it would soon cover the face, so such growth may be false. In rev-vdW-DF2 NiCl2's dose is over 10,000 times its vapour pressure at 50 to 275 °C, so it would probably just condense there. The model doesn't let it, so any growth there may be false. In rev-vdW-DF2 at 75 to 400 °C a dose converts or removes nearly all of the main solid in the one layer within reach, so with a deeper reach it might go on. Near or below the simulated amounts of C*, DFT's layers rebuild the face or react, so their saturation is unsure, and a real face may go on reacting.", "r²SCAN+rVV10": 373.0, "RPBE": 423.0}, {"member": "AlH3(N(CH3)3)", "note": "None up to 923 K in optB88-vdW and RPBE. Perhaps lower in rev-vdW-DF2. With shared crowding, none. The cycles already deposit from 323 K in optB88-vdW (solid AlCl3), and only the favouring of that solid keeps this from counting. How much of it would form wasn't calculated. At 50 °C, in most or all of the last cycles, rev-vdW-DF2 favours solid AlCl3 after NiCl2, by 0.17 eV an atom. The model keeps such atoms on top, for another dose to remove, so a real film may be less pure, or that solid. For this halide the functionals may err downhill. rev-vdW-DF2's enthalpy of NiCl2(g) → Ni(s) + Cl2(g) at 25 °C is 0.29 eV, 63% under CCSD(T)'s 0.78 (which uses the metal's measured sublimation), and optB88-vdW's is near it. So their growth, above all by the precursor alone, may be false or begin too cold. Any metal from the precursor by itself grows at this compound face's rates, though it would soon cover the face, so such growth may be false. AlCl3 leaves as fast as its vapour pressure in the model allows at 50 to 75 °C in optB88-vdW. That rate is an upper bound, and the pressure can be several powers of ten off, so any etching, onset or end of growth there is unsure. In rev-vdW-DF2 NiCl2's dose is over 10,000 times its vapour pressure at 50 to 275 °C, so it would probably just condense there. The model doesn't let it, so any growth there may be false. In rev-vdW-DF2 at 75 to 400 °C a dose converts or removes nearly all of the main solid in the one layer within reach, so with a deeper reach it might go on. Near or below the simulated amounts of N*, DFT's layers rebuild the face or react, so their saturation is unsure, and a real face may go on reacting.", "rev-vdW-DF2": 323.0, "r²SCAN+rVV10": 398.0}, {"member": "AlI3 and then H2", "note": "None up to 923 K in optB88-vdW. For this halide the functionals may err downhill. rev-vdW-DF2's enthalpy of NiCl2(g) → Ni(s) + Cl2(g) at 25 °C is 0.29 eV, 63% under CCSD(T)'s 0.78 (which uses the metal's measured sublimation), and optB88-vdW's is near it. So their growth, above all by the precursor alone, may be false or begin too cold. Any metal from the precursor by itself grows at this compound face's rates, though it would soon cover the face, so such growth may be false. In rev-vdW-DF2 NiCl2's dose is over 10,000 times its vapour pressure at 50 to 275 °C, so it would probably just condense there. The model doesn't let it, so any growth there may be false.", "rev-vdW-DF2": 823.0, "r²SCAN+rVV10": 848.0, "RPBE": 798.0}], "agreement": {"all methods but RPBE": {"on_each_member's_sign": {"agree": 5, "disagree": 0}, "on_each_pair's_order": {"agree": 7, "disagree": 0, "too_close_to_tell": 1}}, "all methods": {"on_each_member's_sign": {"agree": 6, "disagree": 0}, "on_each_pair's_order": {"agree": 9, "disagree": 0, "too_close_to_tell": 2}}, "rev-vdW-DF2 against r²SCAN+rVV10": {"on_each_member's_sign": {"agree": 4, "disagree": 0}, "on_each_pair's_order": {"agree": 5, "disagree": 0, "too_close_to_tell": 1}, "mean_difference": -12.5, "mean_absolute_difference_as_percent_of_the_mean_size": 6.4, "mean_absolute_difference_in_changes_between_members_as_percent_of_their_mean_size": 25.9}, "optB88-vdW against r²SCAN+rVV10": {"on_each_member's_sign": {"agree": 3, "disagree": 0}, "on_each_pair's_order": {"agree": 2, "disagree": 0, "too_close_to_tell": 1}, "mean_difference": 16.7, "mean_absolute_difference_as_percent_of_the_mean_size": 3.4, "mean_absolute_difference_in_changes_between_members_as_percent_of_their_mean_size": 14.3}, "RPBE against r²SCAN+rVV10": {"on_each_member's_sign": {"agree": 3, "disagree": 0}, "on_each_pair's_order": {"agree": 2, "disagree": 0, "too_close_to_tell": 1}, "mean_difference": 8.33, "mean_absolute_difference_as_percent_of_the_mean_size": 7.8, "mean_absolute_difference_in_changes_between_members_as_percent_of_their_mean_size": 21.1}}}, {"quantity": "the width of the film's window of self-limited growth up to 400 °C, in K (25 for each temperature in it)", "methods_and_checks": ["Our own mean-field simulations of thermal ALD on one face of the film, every 25 °C from 50 to 650 °C, with rate constants from plane-wave DFT: rev-vdW-DF2's structures and vibrations, and each functional's single points. Doses are 10 Pa of the precursor for 2 s and 100 Pa of each co-reactant for 10 s. optB88-vdW is close kin to rev-vdW-DF2, and RPBE has no dispersion, which can give a molecule a false barrier to landing. The model has only the film's own surface and buries free carbon only where a quantity says so, so it can miss the decomposition that ends a real window. It assumes that by-products never return, so that an uphill cycle can run, that a dose of Si or B limits itself, and that just one layer of a compound film can react in a cycle, and mixes freely. It also assumes that H and a co-reactant's own species don't crowd the precursor's, though in DFT's layers they do. Many windows rest on that, so a note gives rev-vdW-DF2's value with shared crowding where it differs. Each cycle has its own list of steps, whose choice can change a carbon-bearing precursor's growth hundreds of times, and decide whether there is any. A full layer can jam, since a step's products need their whole size in it, which can give a false lack of growth. Growth can be very sensitive to those sizes: making one residue 7% smaller cut one cycle's a hundredfold, and giving fragments that differ only in H their own sizes, in place of one, moved some onsets by over 200 K, in several functionals alike. Growth counts as the film's where it's near its composition, the precursor doesn't go on depositing with its residues, and no one foreign solid stays favoured, with over one atom a nm² of its foreign elements on the face, through all the doses (in unlimited growth, the precursor's) of the last cycle, or of most of the last ones where they swing. One usually is after some dose, so a real film may be impure. Growth doesn't count as self-limited where a longer dose of the precursor, or of a co-reactant with Al or Zn, was found to raise the deposit steeply, to several layers. All four functionals put every checked deposition from a halide, a carbonyl or RuO4 too far uphill, by about half of its enthalpy's mean size, so a lack of growth, or etching, may be false even where they agree. This model missed our pass mark against published processes (70% of each outcome right, and temperatures within 50 K, better than guessing their median and 75% in order). So did an earlier version, whose cases guided its changes. It ran at its own doses, on flat faces, and is fitted to no case, but wasn't built blind to any. Growth counted, self-limited or not, at any temperature that the paper tried, unless one foreign solid stayed favoured. The figures are rev-vdW-DF2's. Its new cases are too few for a pass. Of 6 processes that grew the metal, it grew it in 3, but all of those are just old cases with one more dose. In 6 that grew an oxide or a nitride, it grew no metal, but nothing else either. For 7 precursors, its temperatures of decomposition were a mean 219 K from the published ones (42% of the absolute temperature; +162 K with its sign), or 120 K (23%; +40 K) if their carbon can become graphite, against 85 K for guessing their median. Many of the published ones are only upper bounds, and one is disputed. On the old cases, which are no test of the changes, it grew the metal in 19 of the 24 that did (RPBE in 4, and rev-vdW-DF2 in 2 if every adsorbate crowds every other), and wrongly in 3 of the 11 that didn't. It was off by 78 K (16%; +58 K) in 18 lowest reported temperatures of growth, against 47 K for guessing, and by 267 K (50%; +255 K) in 8 of decomposition, or 126 K (24%; +37 K) with graphite, against 86 K. Temperatures outside 50 to 650 °C count as those ends, and without graphite 9 of the 15 precursors didn't decompose below 650 °C. Most of the processes that grew the metal burn the ligands of Ru, Rh or Ir, and none confirms the model's growth from a chloride, or of a silicide or an aluminide. The model also missed our pass mark on published processes for Co, Cu, Ni, Pt, W and four nitrides, with no silicide or aluminide among them. They were listed beforehand, but the model was then changed after runs on closely related cycles, and a few weren't calculated. In rev-vdW-DF2 it grew the metal in 13 of 15 that did (7 if every adsorbate crowds every other, and 4 in RPBE), though two of those were only a Cu precursor's own decomposition. The count stayed at 13 until more of nitrogen's steps were added, which made it 14, but that came after these results had been seen, so the gain is no test. It grew the metal in just 2 of 12 more that had been set aside as poorer tests. It grew a conducting nitride in 2 of 10 that did, and only from 450 °C. Of 28 that gave an oxide, another nitride or nothing, it wrongly grew the conductor in 11 (4 with that crowding), and nothing in 14. With O₂ or O₃ as the only co-reactant, all 12 processes of Co, Cu, Ni and W really gave oxides, but it gave the metal in 7. It was off by a mean 122 K (23% of the absolute temperature; +89 K with its sign) in 11 lowest reported temperatures of growth, most of all on the nitrides, against 79 K for guessing their median. In 11 temperatures of decomposition, many only bounds and none on Cu or Ni, it was off by 264 K (51%; +264 K), or 135 K (26%; +84 K) with graphite, against 66 K. Those figures count as 650 °C the 2 that didn't grow below that, and the 7 that didn't decompose (1 with graphite)."], "members": [{"member": "Al(C2H5)3", "note": "Its outcome depends on steps whose tops weren't found. For this halide the functionals may err downhill. rev-vdW-DF2's enthalpy of NiCl2(g) → Ni(s) + Cl2(g) at 25 °C is 0.29 eV, 63% under CCSD(T)'s 0.78 (which uses the metal's measured sublimation), and optB88-vdW's is near it. So their growth, above all by the precursor alone, may be false or begin too cold. Any metal from the precursor by itself grows at this compound face's rates, though it would soon cover the face, so such growth may be false. In rev-vdW-DF2 NiCl2's dose is over 10,000 times its vapour pressure at 50 to 275 °C, so it would probably just condense there. The model doesn't let it, so any growth there may be false. At 100 °C in optB88-vdW; 150 °C in RPBE the cycles don't settle, but swing, and their mean is given. Such swings need the model's uniform layer, and may not be real. In rev-vdW-DF2 at 125 to 400 °C a dose converts or removes nearly all of the main solid in the one layer within reach, so with a deeper reach it might go on.", "rev-vdW-DF2": 0.0}, {"member": "Al(CH3)2Cl and then H2", "note": "At 300 °C rev-vdW-DF2 favours solid NiCl2 after NiCl2, by 0.06 eV an atom; and C after Al(CH3)2Cl, by 1.59 eV an atom; and C after H2, by 0.80 eV an atom. The model keeps such atoms on top, for another dose to remove, so a real film may be less pure, or that solid. For this halide the functionals may err downhill. rev-vdW-DF2's enthalpy of NiCl2(g) → Ni(s) + Cl2(g) at 25 °C is 0.29 eV, 63% under CCSD(T)'s 0.78 (which uses the metal's measured sublimation), and optB88-vdW's is near it. So their growth, above all by the precursor alone, may be false or begin too cold. Any metal from the precursor by itself grows at this compound face's rates, though it would soon cover the face, so such growth may be false. In rev-vdW-DF2 NiCl2's dose is over 10,000 times its vapour pressure at 50 to 275 °C, so it would probably just condense there. The model doesn't let it, so any growth there may be false. In rev-vdW-DF2 at 275 to 400 °C a dose converts or removes nearly all of the main solid in the one layer within reach, so with a deeper reach it might go on. Near or below the simulated amounts of C*, DFT's layers rebuild the face or react, so their saturation is unsure, and a real face may go on reacting.", "r²SCAN+rVV10": 50.0, "RPBE": 0.0}, {"member": "Al(CH3)3", "note": "For this halide the functionals may err downhill. rev-vdW-DF2's enthalpy of NiCl2(g) → Ni(s) + Cl2(g) at 25 °C is 0.29 eV, 63% under CCSD(T)'s 0.78 (which uses the metal's measured sublimation), and optB88-vdW's is near it. So their growth, above all by the precursor alone, may be false or begin too cold. Any metal from the precursor by itself grows at this compound face's rates, though it would soon cover the face, so such growth may be false. In rev-vdW-DF2 NiCl2's dose is over 10,000 times its vapour pressure at 50 to 275 °C, so it would probably just condense there. The model doesn't let it, so any growth there may be false. In rev-vdW-DF2 at 275 to 400 °C a dose converts or removes nearly all of the main solid in the one layer within reach, so with a deeper reach it might go on. Near or below the simulated amounts of C*, DFT's layers rebuild the face or react, so their saturation is unsure, and a real face may go on reacting.", "rev-vdW-DF2": 0.0, "r²SCAN+rVV10": 0.0, "optB88-vdW": 0.0, "RPBE": 0.0}, {"member": "Al(CH3)3 and then H2", "note": "With shared crowding, 0 K. At 300 °C rev-vdW-DF2 favours solid NiCl2 after NiCl2, by 0.06 eV an atom; and C after Al(CH3)3, by 1.59 eV an atom; and C after H2, by 0.76 eV an atom. The model keeps such atoms on top, for another dose to remove, so a real film may be less pure, or that solid. For this halide the functionals may err downhill. rev-vdW-DF2's enthalpy of NiCl2(g) → Ni(s) + Cl2(g) at 25 °C is 0.29 eV, 63% under CCSD(T)'s 0.78 (which uses the metal's measured sublimation), and optB88-vdW's is near it. So their growth, above all by the precursor alone, may be false or begin too cold. Any metal from the precursor by itself grows at this compound face's rates, though it would soon cover the face, so such growth may be false. In rev-vdW-DF2 NiCl2's dose is over 10,000 times its vapour pressure at 50 to 275 °C, so it would probably just condense there. The model doesn't let it, so any growth there may be false. In rev-vdW-DF2 at 275 to 400 °C a dose converts or removes nearly all of the main solid in the one layer within reach, so with a deeper reach it might go on. Near or below the simulated amounts of C*, DFT's layers rebuild the face or react, so their saturation is unsure, and a real face may go on reacting.", "r²SCAN+rVV10": 50.0, "RPBE": 0.0}, {"member": "Al(CH3CH(CH2)CH3)3", "note": "For this halide the functionals may err downhill. rev-vdW-DF2's enthalpy of NiCl2(g) → Ni(s) + Cl2(g) at 25 °C is 0.29 eV, 63% under CCSD(T)'s 0.78 (which uses the metal's measured sublimation), and optB88-vdW's is near it. So their growth, above all by the precursor alone, may be false or begin too cold. Any metal from the precursor by itself grows at this compound face's rates, though it would soon cover the face, so such growth may be false. In rev-vdW-DF2 NiCl2's dose is over 10,000 times its vapour pressure at 50 to 275 °C, so it would probably just condense there. The model doesn't let it, so any growth there may be false. In rev-vdW-DF2 at 175 to 400 °C a dose converts or removes nearly all of the main solid in the one layer within reach, so with a deeper reach it might go on.", "rev-vdW-DF2": 0.0, "r²SCAN+rVV10": 0.0, "optB88-vdW": 0.0, "RPBE": 0.0}, {"member": "Al(N(CH3)2)3 and then H2", "note": "For this halide the functionals may err downhill. rev-vdW-DF2's enthalpy of NiCl2(g) → Ni(s) + Cl2(g) at 25 °C is 0.29 eV, 63% under CCSD(T)'s 0.78 (which uses the metal's measured sublimation), and optB88-vdW's is near it. So their growth, above all by the precursor alone, may be false or begin too cold. Any metal from the precursor by itself grows at this compound face's rates, though it would soon cover the face, so such growth may be false. In rev-vdW-DF2 NiCl2's dose is over 10,000 times its vapour pressure at 50 to 275 °C, so it would probably just condense there. The model doesn't let it, so any growth there may be false. In rev-vdW-DF2 at 200 to 250 and 300 to 400 °C a dose converts or removes nearly all of the main solid in the one layer within reach, so with a deeper reach it might go on. Near or below the simulated amounts of C* and N*, DFT's layers rebuild the face or react, so their saturation is unsure, and a real face may go on reacting.", "rev-vdW-DF2": 0.0, "r²SCAN+rVV10": 0.0, "optB88-vdW": 0.0}, {"member": "AlCl3 and then H2", "note": "For this halide the functionals may err downhill. rev-vdW-DF2's enthalpy of NiCl2(g) → Ni(s) + Cl2(g) at 25 °C is 0.29 eV, 63% under CCSD(T)'s 0.78 (which uses the metal's measured sublimation), and optB88-vdW's is near it. So their growth, above all by the precursor alone, may be false or begin too cold. Any metal from the precursor by itself grows at this compound face's rates, though it would soon cover the face, so such growth may be false. In rev-vdW-DF2 NiCl2's dose is over 10,000 times its vapour pressure at 50 to 275 °C, so it would probably just condense there. The model doesn't let it, so any growth there may be false. At 75 °C in rev-vdW-DF2; 75 °C in optB88-vdW the cycles don't settle, but swing, and their mean is given. Such swings need the model's uniform layer, and may not be real.", "rev-vdW-DF2": 0.0, "r²SCAN+rVV10": 0.0, "optB88-vdW": 0.0, "RPBE": 0.0}, {"member": "AlH(CH3)2", "note": "For this halide the functionals may err downhill. rev-vdW-DF2's enthalpy of NiCl2(g) → Ni(s) + Cl2(g) at 25 °C is 0.29 eV, 63% under CCSD(T)'s 0.78 (which uses the metal's measured sublimation), and optB88-vdW's is near it. So their growth, above all by the precursor alone, may be false or begin too cold. Any metal from the precursor by itself grows at this compound face's rates, though it would soon cover the face, so such growth may be false. In rev-vdW-DF2 NiCl2's dose is over 10,000 times its vapour pressure at 50 to 275 °C, so it would probably just condense there. The model doesn't let it, so any growth there may be false. In rev-vdW-DF2 at 75 to 400 °C a dose converts or removes nearly all of the main solid in the one layer within reach, so with a deeper reach it might go on. Near or below the simulated amounts of C*, DFT's layers rebuild the face or react, so their saturation is unsure, and a real face may go on reacting.", "rev-vdW-DF2": 0.0, "r²SCAN+rVV10": 0.0, "optB88-vdW": 0.0, "RPBE": 0.0}, {"member": "AlH3(N(CH3)3)", "note": "For this halide the functionals may err downhill. rev-vdW-DF2's enthalpy of NiCl2(g) → Ni(s) + Cl2(g) at 25 °C is 0.29 eV, 63% under CCSD(T)'s 0.78 (which uses the metal's measured sublimation), and optB88-vdW's is near it. So their growth, above all by the precursor alone, may be false or begin too cold. Any metal from the precursor by itself grows at this compound face's rates, though it would soon cover the face, so such growth may be false. AlCl3 leaves as fast as its vapour pressure in the model allows at 50 to 75 °C in optB88-vdW. That rate is an upper bound, and the pressure can be several powers of ten off, so any etching, onset or end of growth there is unsure. In rev-vdW-DF2 NiCl2's dose is over 10,000 times its vapour pressure at 50 to 275 °C, so it would probably just condense there. The model doesn't let it, so any growth there may be false. In rev-vdW-DF2 at 75 to 400 °C a dose converts or removes nearly all of the main solid in the one layer within reach, so with a deeper reach it might go on. Near or below the simulated amounts of N*, DFT's layers rebuild the face or react, so their saturation is unsure, and a real face may go on reacting.", "rev-vdW-DF2": 0.0, "r²SCAN+rVV10": 0.0, "optB88-vdW": 0.0, "RPBE": 0.0}, {"member": "AlI3 and then H2", "note": "For this halide the functionals may err downhill. rev-vdW-DF2's enthalpy of NiCl2(g) → Ni(s) + Cl2(g) at 25 °C is 0.29 eV, 63% under CCSD(T)'s 0.78 (which uses the metal's measured sublimation), and optB88-vdW's is near it. So their growth, above all by the precursor alone, may be false or begin too cold. Any metal from the precursor by itself grows at this compound face's rates, though it would soon cover the face, so such growth may be false. In rev-vdW-DF2 NiCl2's dose is over 10,000 times its vapour pressure at 50 to 275 °C, so it would probably just condense there. The model doesn't let it, so any growth there may be false.", "rev-vdW-DF2": 0.0, "r²SCAN+rVV10": 0.0, "optB88-vdW": 0.0, "RPBE": 0.0}]}]}